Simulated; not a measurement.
{"formula": "Fr3RhH6", "space_group": "Fm-3m", "property": "orbital make-up of the electronic states", "method": {"name": "r²SCAN, with Löwdin's projections of the states", "program": "our DFT code", "known_error": "In our tests on 61 crystals, our DFT code and VASP agreed within 0.05 eV on a centre and 1 point on a share nine times in ten, but another choice of orbitals often changes a share by 10 to 60% of itself, and typically moves a centre by 0.1 eV, or by 0.3 for an early metal's d and 0.7 for a metal's p."}, "notes": ["Our DFT code projects the states on free atoms' orbitals, made orthogonal by Löwdin's method, and our own script averages over energy, so counts and shares are approximate.", "A shell's centre is the mean energy of the middle 80% of its filled states, over all its element's atoms, and its marks are the means around their 10% and 90% points. Its count includes its share of the bonds, so a formally empty shell has one too.", "Energies are from the valence-band top, and states are counted down to −12 eV. A shell may have gaps between its marks, so its centre is a mean and needn't be a level. Weight in a distant band can pull a mark far out, and the centre too.", "The shares of the highest filled and the lowest empty state are means over any states that are degenerate with them. Those within 0.3 eV can differ, since a flatter band nearby can outweigh that state.", "The values leave out spin–orbit coupling.", "The remaining notes are on the crystal's structure and ground state.", "Nearly all the compounds of Fr from which the hull is built are copies of like elements' compounds, so a missing competing phase is likelier than usual.", "The gap in r²SCAN is typically 20 to 30% too narrow, by our tests."], "caution": "Some of these results are doubtful; see the notes after them.", "structure": {"cell": {"a": 9.295}, "sites": [["Fr", "4a", 0, 0, 0], ["Fr", "8c", 0.25, 0.25, 0.25], ["Rh", "4b", 0.5, 0.5, 0.5], ["H", "24e", 0.32, 0, 0]], "relaxed_in": "r²SCAN", "starting_structure": "a guess, made by putting other elements into another crystal's structure, with its cell estimated from like compounds, by learned potentials and a fit to DFT's volumes"}, "values": {"filled_shells": {"Rh 4d": {"electrons_per_atom": 8.3, "centre_eV": -0.86, "lower_mark_eV": -3.4, "upper_mark_eV": 0.0}, "H 1s": {"electrons_per_atom": 1.3, "centre_eV": -1.87, "lower_mark_eV": -4.3, "upper_mark_eV": -0.8}}, "shares_within_0.3_eV_of_the_valence_band_top_percent": {"Rh 4d": 97, "H 1s": 1, "the rest": 2}, "shares_within_0.3_eV_of_the_conduction_band_bottom_percent": {"Rh 4d": 21, "H 1s": 21, "the rest": 58}, "shares_of_the_highest_filled_state_percent": {"Rh 4d": 99, "the rest": 1}, "shares_of_the_lowest_empty_state_percent": {"H 1s": 26, "Rh 4d": 23, "the rest": 52}}, "ground_state": {"method": "r²SCAN", "program": "our DFT code", "energy_above_hull_meV_per_atom": 0, "magnetic_order": "none"}, "notes_on_the_results": {"notes": ["The rest of the states lies in shells that aren't named, such as most elements' outer s, or in no orbital, as between the atoms. At the conduction-band bottom it is so large that the named shells are a poor description. Most metals' empty p shells aren't projected on, so their neighbours' counts and shares take in part of that weight."]}, "run_times": {"this_property": ["Our DFT code, r²SCAN single point with density of states (10 atoms, 5×5×5 k-mesh, 11×11×11 k-mesh for the density of states): 8 s on 16 vCPUs (Intel Xeon)."]}}